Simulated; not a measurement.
{"series": "Adsorption of Cl on wurtzite ZnO(10-10)", "what_changes": "how the surface is ended", "about": "These values are gathered from the members' own records, and the series may have further members that aren't given here. A pair of members is compared in the methods that have both. The methods disagree on it if two put it in opposite orders, each by more than any stated margin, and it's otherwise too close to tell if one is within that margin. Signs are counted likewise. A percentage is null where the mean size is within the margin. Agreement between methods doesn't show that they're right.", "quantities": [{"quantity": "adsorption energy, in eV", "methods_and_checks": ["Plane-wave PAW DFT, with one adsorbate in a periodic slab's cell. A learned potential proposed the poses, r²SCAN+rVV10 relaxed the best, and the other functionals took its lowest structure, which they relaxed again on metals and left as it was elsewhere, so another form may be lower in them. Each value is for the lowest structure found in which the adsorbate stays whole, counted from the clean slab and the free adsorbate, and is negative for binding. A member that reacted in every start, or in effect in its lowest structure, is missing. Reactions weren't searched for and no barrier was calculated, so a member with no remark on a lower product may be only metastable too. Members can also differ in their cell, as each one's coverage shows, and unlike surfaces in their slab's thickness and in how fully they're ended."], "members": [{"member": "bare wurtzite ZnO(10-10)", "note": "0.7 per nm²; Cl bonded to the surface's Zn at 2.36 Å; on a denser k-mesh than usual; this state may have a partly filled band, so its energy may depend more than usual on the coverage; its class is unchecked against measurements; its own record has a doubt", "r²SCAN+rVV10": -2.15, "rev-vdW-DF2": -2.14, "RPBE-D3": -2.08}, {"member": "fluorinated wurtzite ZnO(10-10), with 11.9 F per nm²", "note": "0.7 per nm²; Cl bonded to the surface's Zn at 2.24 Å, with 2 Zn–F bonds of the slab opened; counted from a metastable form of the clean slab; its class is unchecked against measurements; its own record has a doubt", "r²SCAN+rVV10": -1.52, "rev-vdW-DF2": -1.31, "RPBE-D3": -0.99, "HSE06-D3": -0.46}, {"member": "hydroxylated wurtzite ZnO(10-10), with 3.0 terminal OH, 3.0 bridging OH and 3.0 H₂O per nm²", "note": "0.7 per nm²; Cl partly bonded to the surface's Zn at 2.68 Å, hydrogen-bonded; its class is unchecked against measurements", "r²SCAN+rVV10": -1.19, "rev-vdW-DF2": -1.11, "RPBE-D3": -0.93, "HSE06-D3": -0.96, "ωB97M-V": -0.73}], "agreement": {"margin": 0.05, "all methods": {"on_each_member's_sign": {"agree": 3, "disagree": 0}, "on_each_pair's_order": {"agree": 2, "disagree": 1}}, "rev-vdW-DF2 against r²SCAN+rVV10": {"on_each_member's_sign": {"agree": 3, "disagree": 0}, "on_each_pair's_order": {"agree": 3, "disagree": 0}, "mean_difference": 0.1, "mean_absolute_difference_as_percent_of_the_mean_size": 6.2, "mean_absolute_difference_in_changes_between_members_as_percent_of_their_mean_size": 20.8}, "RPBE-D3 against r²SCAN+rVV10": {"on_each_member's_sign": {"agree": 3, "disagree": 0}, "on_each_pair's_order": {"agree": 3, "disagree": 0}, "mean_difference": 0.287, "mean_absolute_difference_as_percent_of_the_mean_size": 17.7, "mean_absolute_difference_in_changes_between_members_as_percent_of_their_mean_size": 47.9}, "HSE06-D3 against r²SCAN+rVV10": {"on_each_member's_sign": {"agree": 2, "disagree": 0}, "on_each_pair's_order": {"agree": 0, "disagree": 1}, "mean_difference": 0.645, "mean_absolute_difference_as_percent_of_the_mean_size": 47.6, "mean_absolute_difference_in_changes_between_members_as_percent_of_their_mean_size": 251.5}}}]}